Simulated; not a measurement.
{"title": "Ordered monolayers of R–OH (R = butyl) on bare α-Al₂O₃(1-102)", "method": "Plane-wave PAW DFT in VASP 6.6.1, at 0 K with no vibrations. rev-vdW-DF2 relaxed the structures, and r²SCAN+rVV10, optB88-vdW and BEEF-vdW are single points on those. The three vdW-DFs use VASP's recommended PAW datasets at 500 eV, and r²SCAN+rVV10 harder ones at 600 eV. The single points have real-space projectors, a dipole correction and on a metal a finer mesh of k-points than the relaxations. Smearing is Gaussian, of 0.15 eV on a metal and otherwise 0.03, and energies are extrapolated to none. At each density, rigid molecules with extended chains were packed from random starts, the learned potential PET-MAD-S with D3 relaxed and varied the best of those, and DFT relaxed the lowest few. The free molecule is the lowest of up to four conformers, with its chain extended. A second search on the potential began from the lowest arrangements of the heads and their protons that it had found with ethyl tails.", "known_errors": "This kind of calculation missed our marks against measured monolayers, each of which was compared at its measured density, or else at the one with the lowest energy per molecule. For 33 layers the change of work function was off by 0.5 to 0.6 eV (69 to 87%, by the functional), mostly too negative, which is about as poor as guessing one value. Only 8 of those were measured from a clean face, and there rev-vdW-DF2 was off by 0.4 eV (56%). The tilts of 22 were off by 23° (109%), mostly too large. The thicknesses of 13 were off by 18%, and the densities of 18 by 19%, both mostly too small. The energies are unchecked. A second, harder search of 55 random layers found a packing over 0.1 eV lower for 3 of them, by up to 0.3 eV (16%). It moved their changes of work function, which depend strongly on the packing, by about 0.14 eV (12%) on average, and by up to 1.6 eV. Finer k-points moved 16 layers' energies by at most 0.02 eV (0.3% on average). The layer is a perfect crystal with at most three molecules in its cell, on a flat face. So small a cell can space the heads unevenly, which overstates a layer's crowding. A real layer has disordered chains, domains and pinholes, and may rebuild the face, as thiolates do on Cu, Ag and Au by binding adatoms. The search started from the stated form of the head, with acidic protons free to move, so another form may be lower. No barrier to forming the layer, or to its falling apart, was calculated. The energies leave out the entropy that a gas loses on binding, and any solvent, so they don't by themselves say which density forms. ", "face": {"name": "bare α-Al₂O₃(1-102)", "made": "The slab was cut from the bulk crystal, with 3 layers of five planes, of which the lowest is held. Its back is bare and relaxed. It keeps the lattice constants of r²SCAN+rVV10, and was relaxed again in each layer's own cell."}, "molecule": {"formula": "C₄H₁₀O", "smiles": "OCCCC", "R": "butyl"}, "equation": "R–OH → RO* + H*", "notation": "* marks what is on the face, and a negative energy is downhill from the clean face and the gas. The H* is on one of the face's anions. A tilt is from the face's normal, and the thickness runs from the clean face's highest atom to each molecule's highest, both other than H, and is averaged over the cell's molecules. The change of work function is that of the vacuum level over the face, against that under the slab. It leaves out band bending.", "layers": [{"molecules_per_nm²": 4.11, "area_per_molecule_Å²": 24.3, "molecules_in_the_cell": 1, "k_points": "4×3", "energy_of_the_equation_per_molecule_eV": {"rev-vdW-DF2": -2.06, "r²SCAN+rVV10": -2.18, "optB88-vdW": -2.25, "BEEF-vdW": -1.69}, "energy_per_area_in_rev-vdW-DF2_eV_per_nm²": -8.5, "change_of_work_function_eV": {"rev-vdW-DF2": -0.47, "r²SCAN+rVV10": -0.41, "optB88-vdW": -0.46, "BEEF-vdW": -0.36}, "tilt_of_each_tail_degrees": [41], "thickness_Å": 5.1, "gauche_bonds_within_the_cell's_tails": 0, "each_molecule's_bonds_to_the_face_Å": ["O–Al 1.83"], "packings_relaxed_with_the_potential": 179, "DFT's_other_packings_above_it_eV_per_molecule": [0.03, 0.06]}, {"molecules_per_nm²": 2.74, "area_per_molecule_Å²": 36.5, "molecules_in_the_cell": 2, "k_points": "2×3", "energy_of_the_equation_per_molecule_eV": {"rev-vdW-DF2": -2.1, "r²SCAN+rVV10": -2.21, "optB88-vdW": -2.3, "BEEF-vdW": -1.62}, "energy_per_area_in_rev-vdW-DF2_eV_per_nm²": -5.7, "change_of_work_function_eV": {"rev-vdW-DF2": -1.32, "r²SCAN+rVV10": -1.31, "optB88-vdW": -1.32, "BEEF-vdW": -1.26}, "tilt_of_each_tail_degrees": [94, 94], "thickness_Å": 3.0, "gauche_bonds_within_the_cell's_tails": 0, "each_molecule's_bonds_to_the_face_Å": ["O–Al 1.92", "O–Al 1.82"], "packings_relaxed_with_the_potential": 385, "DFT's_other_packings_above_it_eV_per_molecule": [0.02, 0.1], "notes_on_the_results": {"doubts": ["Protons moved as it relaxed. In each cell the molecules have given 1 to the face, where by the equation they give 2. The values are of the relaxed structure."]}}], "between_the_densities": {"molecules_per_nm²_with_the_lowest_energy_per_molecule": {"rev-vdW-DF2": 2.74, "r²SCAN+rVV10": 2.74, "optB88-vdW": 2.74, "BEEF-vdW": 4.11}, "one_density_is_within_0.05_eV_of_the_lowest_in_every_method": true, "energy_of_each_added_molecule_eV": {"from 2.74 to 4.11 per nm²": {"rev-vdW-DF2": -2.0, "r²SCAN+rVV10": -2.1, "optB88-vdW": -2.2, "BEEF-vdW": -1.8}}, "note": "An added molecule's energy is a small difference between two layers, which magnifies their errors several times."}, "structure_of_one_layer": {"molecules_per_nm²": 4.11, "cell_Å": [[4.185, -2.254, 0.0], [2.429, 4.509, 0.0], [0.0, 0.0, 36.0]], "atoms_Å": ["O 1.94 0.21 1.00 held", "O 2.41 2.87 1.00 held", "Al 1.07 1.70 1.41 held", "Al 4.14 2.96 1.41 held", "O 4.37 1.15 1.92 held", "O 3.61 -1.35 1.92 held", "Al 2.88 0.31 2.69 held", "Al 6.16 1.46 2.69 held", "O 1.77 1.75 3.13 held", "O 3.79 3.58 3.13 held", "O 5.49 1.72 4.43", "O 3.47 -0.10 4.43", "Al 4.41 3.18 4.82", "Al 5.28 -0.20 4.82", "O 1.23 0.34 5.55", "O 2.91 2.35 5.54", "Al 2.17 4.02 6.25", "Al 3.03 0.64 6.26", "O 2.84 -1.29 6.63", "O 4.85 0.54 6.61", "O 2.38 0.92 7.96", "O 2.76 3.56 7.96", "Al 5.45 0.09 8.30", "Al 2.17 -1.00 8.38", "O 4.74 1.78 9.15", "O 3.98 -0.74 9.07", "Al 3.21 0.88 9.95", "Al 2.42 4.29 9.67", "O 2.18 2.45 10.21", "O 1.71 -0.21 10.09", "O 4.10 0.47 11.49", "C 3.73 -0.68 12.22", "C 4.68 -0.99 13.36", "C 4.40 -2.36 13.98", "C 5.24 -2.63 15.22", "H 3.70 -1.60 11.55", "H 2.68 -0.61 12.57", "H 5.72 -0.95 12.99", "H 4.59 -0.19 14.12", "H 3.32 -2.43 14.23", "H 4.58 -3.14 13.22", "H 6.32 -2.56 15.00", "H 5.05 -3.64 15.63", "H 5.02 -1.90 16.02", "H 1.37 2.43 10.86"]}, "run_times": ["rev-vdW-DF2 relaxation of a molecule in VASP, with the learned potential PET-MAD-S choosing the steps, 2 runs (15 atoms): 256 to 331 s each on 32 vCPUs (AMD EPYC).", "single points of a molecule in VASP, in rev-vdW-DF2, optB88-vdW, BEEF-vdW (15 atoms): 272 s on 32 vCPUs (AMD EPYC).", "single points of a molecule in VASP, in r²SCAN+rVV10 (15 atoms): 201 s on 32 vCPUs (AMD EPYC).", "search over packings with the learned potential PET-MAD-S and D3, 6 runs (39 to 45 atoms): 145 to 332 s each on 16 vCPUs (AMD EPYC).", "rev-vdW-DF2 relaxation in VASP, with the learned potential PET-MAD-S choosing the steps, 5 runs (30 to 45 atoms): 423 to 459 s each on 16 vCPUs (AMD EPYC).", "single points in VASP, in rev-vdW-DF2, optB88-vdW, BEEF-vdW, 2 runs (30 to 45 atoms): 308 to 434 s each on 16 vCPUs (AMD EPYC).", "single points in VASP, in r²SCAN+rVV10, 4 runs (30 to 120 atoms): 256 to 1,089 s each on 32 vCPUs (AMD EPYC).", "single points in VASP, in rev-vdW-DF2, with spin (45 atoms): 363 s on 16 vCPUs (AMD EPYC).", "search over packings with the learned potential PET-MAD-S and D3, 6 runs (108 to 120 atoms): 653 to 1,170 s each on 32 vCPUs (AMD EPYC, Intel Xeon).", "rev-vdW-DF2 relaxation in VASP, with the learned potential PET-MAD-S choosing the steps, 5 runs (90 to 120 atoms): 428 to 693 s each on 32 vCPUs (AMD EPYC, Intel Xeon).", "single points in VASP, in rev-vdW-DF2, optB88-vdW, BEEF-vdW, 2 runs (90 to 120 atoms): 564 to 797 s each on 32 vCPUs (AMD EPYC).", "single points in VASP, in rev-vdW-DF2, with spin (120 atoms): 532 s on 32 vCPUs (Intel Xeon)."]}